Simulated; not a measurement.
{"material": "Pnma PtSi(100) on Pa-3 PtP₂(100)", "family": "metals on semiconductors and insulators", "design": {"substrate": "PtP2", "film": "PtSi", "fit": 1}, "method": "One abrupt interface between two stoichiometric slabs in vacuum, at 0 K, with the film strained to the substrate. Indices are on the axes of each space group's standard setting. Each crystal was relaxed beforehand in r²SCAN+rVV10 in VASP. The learned potential PET-MAD ranked its faces and endings, and with D3 chose the arrangement, and but for magnetic metals and some other magnets set the film's thinning and inner displacements and each slab's far face, which DFT holds as they are. r²SCAN+rVV10 in our DFT code (PAW, 480 eV, dipole correction) relaxed up to 6 Å on each side of the interface, and the same atoms of each slab alone, for up to three pairs of endings. The values are those of the pair with the highest work of separation less the cost of its two cuts, which is the potential's less what the bare slabs gain in DFT. Band edges are those of the unstrained bulk crystals in HSE06, plus any spin–orbit shift from r²SCAN in VASP, lined up by the atoms' potentials in each slab's middle, and followed to the interface along any field there.", "check_against_measurements": {"summary": "The barriers were compared with published measurements on 249 pairs, whatever face was measured and with a pair's two barriers related by its measured gap, and were 0.45 eV off for electrons and 0.53 for holes (root mean square), with the largest misses on wide gaps. Their differences between two substrates under one metal beat predicting none, though for electrons only narrowly without the gaps of over 5 eV, but those between two metals on one substrate didn't: they were 0.44 eV off against 0.38, though 70% of those measured at 0.2 eV or more had the right sign. The works were compared with those of 62 pairs, mostly from liquid drops on ceramics or glass and then raised by 28% (the median by which the solid metals' calculated surface energies exceed their liquids' measured surface tensions), and were 0.76 J/m² too high on average, most of all on nitrides, SiC and diamond, and their differences were worse than predicting none (1.04 against 0.54 J/m²). The dipole is unchecked. Where two metals' barriers were calculated to differ by 0.65 eV or more, the measured difference was typically a third of that, so a ranking of metals is the calculation's, and may not hold in real contacts. The 25 electron barriers that were calculated at 0.6 eV or less, with 1.5 eV or more for holes, were 0.5 eV too low on average. About a fifth of the library was added after this comparison: most of its magnets, ordered alloys and semimetals, every crystal of over 24 atoms, and those with Pr, Nd or a noble gas. Eleven electron barriers with those metals, seven of them Cr's, were then 0.77 eV off, or 0.43 without Cr on BN, which was 2.2 eV too low. Three more were stopped unfinished.", "properties": {"electron barrier": {"bar": "missed, with an error in a change of substrate of 0.63 eV, against a bar of 0.40 and 1.31 for predicting no change", "least_change_taken_as_resolved": "0.65 eV"}, "hole barrier": {"bar": "missed, with an error in a change of substrate of 0.80 eV, against a bar of 0.40 and 1.71 for predicting no change", "least_change_taken_as_resolved": "0.8 eV"}}, "failed": {"a barrier's change between two metals on one substrate": "an error of 0.44 eV, against a bar of 0.40 and 0.38 for predicting no change", "work of separation": "an error in a change of 1.04 J/m², against a bar of 0.45 and 0.54 for predicting no change"}}, "known_limit": "Against measurements of liquid metals on crystals with a gap, this method's works of separation did worse than predicting no change. They are those of ideal, clean faces, and can be many times the measured ones, above all on diamond, SiC and nitrides.", "warnings": ["Nothing tests how far the two crystals would react in time, or whether this interface could be grown. Other faces, endings or oxygen contents can give very different values."], "caution": "Some of these results are doubtful; see the notes after them.", "substrate": {"formula": "PtP2", "space_group": "Pa-3", "lattice_lengths_A": [5.713, 5.713, 5.713], "face": "(100)", "cells_in_the_ending": 1, "outer_planes_before_relaxing": "P₂, Pt₂ at 0.6 Å, P₂ at 1.3 Å, P₂ at 2.9 Å", "on_the_relaxed_bare_face": "each element's outermost atom lies at a depth of 0.0 Å for P and 0.7 Å for Pt", "hse06_gap_eV": 1.76, "r2scan_rvv10_gap_without_spin_orbit_coupling_eV": 1.41, "spin_orbit_coupling_included": true, "bare_ionisation_energy_eV": 6.14, "bare_electron_affinity_eV": 4.38}, "film": {"formula": "PtSi", "space_group": "Pnma", "lattice_lengths_A": [5.611, 3.606, 5.932], "face": "(100)", "cells_in_the_ending": 1, "outer_planes_before_relaxing": "Si, Pt₂ at 1.0 Å, Si at 2.0 Å, Si at 2.8 Å", "on_the_relaxed_bare_face": "each element's outermost atom lies at a depth of 0.0 Å for Si and 0.8 Å for Pt", "note": "The lattice lengths are the unstrained crystal's, and the bare levels the strained film's.", "bare_work_function_eV": 5.05}, "fit": "5 cells of PtSi(100) on 3 of PtP₂(100), with [001] along [010], in 97.9 Å² and 244 atoms; the film is strained by −3.7% and −5.0% in the plane and +5.1% along its normal", "values": {"electron_barrier_eV": 0.98, "hole_barrier_eV": 0.78, "work_of_separation_J_per_m2": 2.32, "shortest_distance_across_A": 2.21, "interface_dipole_eV": -0.3}, "standard_errors": {}, "definitions": {"electron_barrier_eV": "The substrate's conduction edge less the Fermi level.", "hole_barrier_eV": "The Fermi level less the substrate's valence edge.", "work_of_separation_J_per_m2": "The energy to part the interface into two relaxed slabs, with the film still strained.", "shortest_distance_across_A": "The shortest distance between an atom of the substrate and one of the film.", "interface_dipole_eV": "How far joining raises the film's levels against the substrate's, from where a common vacuum level puts them."}, "search": ["the learned potential PET-MAD, with D3's dispersion, relaxed 32 placings, and has a work of separation of 2.42 J/m² for this one", "PtP₂ ends, before relaxing and in one cell of its face, in P₂, Pt₂ at 0.6 Å, P₂ at 1.3 Å, P₂ at 2.9 Å", "PtSi ends, before relaxing and in one cell of its face, in Si, Pt₂ at 1.0 Å, Si at 2.0 Å, Si at 2.8 Å"], "other_endings": [], "bonding": "shortest distance across 2.21 Å (Si–P, the film's atom first); contacts within 1.17 times their covalent radii and 0.7 Å of both atoms' shortest: Si–P 2.0 per nm² at 2.21–2.24 Å, Pt–P 4.1 per nm² at 2.33–2.56 Å, Si–Pt 3.1 per nm² at 2.35–2.44 Å, Pt–Pt 1.0 per nm² at 3.04 Å", "structure": {"cell_A": [[5.713, 0.0, 0.0], [0.0, 17.139, 0.0], [0.0, 0.0, 50.4]], "symbols": "P P Pt Pt P P P P Pt Pt P P P P Pt Pt P P P P Pt Pt P P P P Pt Pt P P P P Pt Pt P P P P Pt Pt P P P P Pt Pt P P P P Pt Pt P P P P Pt Pt P P P P Pt Pt P P P P Pt Pt P P P P Pt Pt P P P P Pt Pt P P P P Pt Pt P P P P Pt Pt P P P P Pt Pt P P P P Pt Pt P P P P Pt Pt P P P P Pt Pt P P P P Pt Pt P P P P Pt Pt P P P P Pt Pt P P P P Pt Pt P P Si Pt Pt Si Si Pt Pt Si Si Pt Pt Si Si Pt Pt Si Si Pt Pt Si Si Pt Pt Si Si Pt Pt Si Si Pt Pt Si Si Pt Pt Si Si Pt Pt Si Si Pt Pt Si Si Pt Pt Si Si Pt Pt Si Si Pt Pt Si Si Pt Pt Si Si Pt Pt Si Si Pt Pt Si Si Pt Pt Si Si Pt Pt Si Si Pt Pt Si Si Pt Pt Si Si Pt Pt Si Si Pt Pt Si Si Pt Pt Si Si Pt Pt Si", "substrate_atoms": 144, "positions_from_the_learned_potential_A": [[3.55, 3.59, 6.97], [5.02, 0.73, 6.96], [5.67, 2.86, 7.64], [2.9, 0.0, 7.64], [2.22, 2.24, 8.06], [0.63, 5.1, 8.07], [3.49, 5.07, 9.79], [5.08, 2.22, 9.79], [0.0, 17.13, 10.4], [2.85, 2.85, 10.4], [2.22, 0.64, 11.01], [0.64, 3.49, 11.01], [3.48, 3.48, 12.61], [5.08, 0.63, 12.61], [0.0, 2.86, 13.24], [2.86, 0.0, 13.24], [2.23, 2.23, 13.87], [0.63, 5.08, 13.87], [3.48, 5.08, 15.47], [5.08, 2.23, 15.47], [0.0, 0.0, 16.1], [2.86, 2.86, 16.1], [2.23, 0.63, 16.72], [0.63, 3.48, 16.72], [3.48, 3.48, 18.32], [5.08, 0.63, 18.32], [0.0, 2.86, 18.95], [2.86, 0.0, 18.95], [2.23, 2.23, 19.58], [0.63, 5.08, 19.58], [3.48, 5.08, 21.18], [5.08, 2.23, 21.18], [0.0, 0.0, 21.81], [2.86, 2.86, 21.81], [2.23, 0.63, 22.44], [0.63, 3.48, 22.44], [3.48, 3.49, 24.02], [5.07, 0.65, 24.02], [5.7, 2.86, 24.66], [2.85, 0.01, 24.65], [2.21, 2.24, 25.24], [0.64, 5.08, 25.3], [3.54, 5.02, 26.87], [5.09, 2.23, 26.93], [0.01, 17.13, 27.41], [2.85, 2.8, 27.46], [2.13, 0.67, 28.06], [0.64, 3.44, 28.3], [3.55, 9.3, 6.97], [5.02, 6.44, 6.96], [5.67, 8.57, 7.64], [2.9, 5.72, 7.64], [2.22, 7.95, 8.06], [0.63, 10.81, 8.07], [3.49, 10.79, 9.79], [5.08, 7.93, 9.79], [0.0, 5.71, 10.4], [2.85, 8.56, 10.4], [2.22, 6.35, 11.01], [0.64, 9.2, 11.01], [3.48, 9.2, 12.61], [5.08, 6.34, 12.61], [0.0, 8.57, 13.24], [2.86, 5.71, 13.24], [2.23, 7.94, 13.87], [0.63, 10.8, 13.87], [3.48, 10.8, 15.47], [5.08, 7.94, 15.47], [0.0, 5.71, 16.1], [2.86, 8.57, 16.1], [2.23, 6.34, 16.72], [0.63, 9.2, 16.72], [3.48, 9.2, 18.32], [5.08, 6.34, 18.32], [0.0, 8.57, 18.95], [2.86, 5.71, 18.95], [2.23, 7.94, 19.58], [0.63, 10.8, 19.58], [3.48, 10.8, 21.18], [5.08, 7.94, 21.18], [0.0, 5.71, 21.81], [2.86, 8.57, 21.81], [2.23, 6.34, 22.44], [0.63, 9.2, 22.44], [3.49, 9.19, 24.03], [5.09, 6.34, 24.05], [0.0, 8.56, 24.68], [2.87, 5.7, 24.64], [2.23, 7.93, 25.25], [0.64, 10.79, 25.29], [3.56, 10.78, 26.89], [5.12, 7.91, 26.97], [0.05, 5.65, 27.55], [2.88, 8.56, 27.46], [2.27, 6.34, 28.01], [0.64, 9.24, 28.22], [3.55, 15.01, 6.97], [5.02, 12.15, 6.96], [5.67, 14.29, 7.64], [2.9, 11.43, 7.64], [2.22, 13.67, 8.06], [0.63, 16.52, 8.07], [3.49, 16.5, 9.79], [5.08, 13.64, 9.79], [0.0, 11.42, 10.4], [2.85, 14.28, 10.4], [2.22, 12.06, 11.01], [0.64, 14.92, 11.01], [3.48, 14.91, 12.61], [5.08, 12.05, 12.61], [0.0, 14.28, 13.24], [2.86, 11.43, 13.24], [2.23, 13.65, 13.87], [0.63, 16.51, 13.87], [3.48, 16.51, 15.47], [5.08, 13.65, 15.47], [0.0, 11.43, 16.1], [2.86, 14.28, 16.1], [2.23, 12.05, 16.72], [0.63, 14.91, 16.72], [3.48, 14.91, 18.32], [5.08, 12.05, 18.32], [0.0, 14.28, 18.95], [2.86, 11.43, 18.95], [2.23, 13.65, 19.58], [0.63, 16.51, 19.58], [3.48, 16.51, 21.18], [5.08, 13.65, 21.18], [0.0, 11.43, 21.81], [2.86, 14.28, 21.81], [2.23, 12.05, 22.44], [0.63, 14.91, 22.44], [3.48, 14.91, 24.03], [5.09, 12.06, 24.05], [5.71, 14.28, 24.67], [2.88, 11.42, 24.65], [2.23, 13.65, 25.26], [0.62, 16.51, 25.23], [3.5, 16.56, 26.9], [5.09, 13.67, 26.99], [0.05, 11.44, 27.52], [2.87, 14.38, 27.46], [2.27, 12.14, 27.98], [0.65, 15.01, 28.14], [4.3, 7.28, 43.44], [5.62, 8.99, 42.52], [2.17, 7.28, 42.4], [3.46, 9.0, 41.47], [0.55, 7.29, 40.61], [4.94, 9.0, 39.54], [2.74, 7.29, 39.46], [1.42, 9.0, 38.51], [4.3, 7.29, 37.6], [5.63, 8.99, 36.61], [2.11, 7.28, 36.53], [3.44, 8.99, 35.53], [0.55, 7.24, 34.7], [4.96, 9.01, 33.67], [2.8, 7.23, 33.76], [1.45, 9.0, 32.83], [4.37, 7.34, 31.78], [5.57, 8.99, 30.51], [2.1, 7.48, 31.07], [3.38, 8.95, 29.69], [4.3, 10.71, 43.44], [5.62, 12.42, 42.52], [2.17, 10.71, 42.4], [3.46, 12.42, 41.47], [0.55, 10.72, 40.61], [4.94, 12.43, 39.54], [2.74, 10.71, 39.46], [1.42, 12.43, 38.51], [4.3, 10.71, 37.6], [5.63, 12.42, 36.61], [2.11, 10.71, 36.53], [3.44, 12.41, 35.53], [0.55, 10.77, 34.69], [4.99, 12.49, 33.63], [2.8, 10.79, 33.73], [1.44, 12.44, 32.54], [4.37, 10.62, 31.79], [5.54, 12.28, 30.6], [2.13, 10.46, 31.01], [3.25, 12.22, 29.95], [4.3, 14.13, 43.44], [5.62, 15.85, 42.52], [2.17, 14.14, 42.4], [3.46, 15.85, 41.47], [0.55, 14.14, 40.61], [4.94, 15.86, 39.54], [2.74, 14.14, 39.46], [1.42, 15.85, 38.51], [4.3, 14.14, 37.6], [5.63, 15.85, 36.61], [2.11, 14.14, 36.53], [3.44, 15.84, 35.53], [0.61, 14.2, 34.63], [5.0, 15.89, 33.61], [2.79, 14.2, 33.61], [1.39, 15.85, 32.45], [4.38, 14.11, 31.63], [5.64, 15.76, 30.34], [2.11, 14.11, 30.79], [3.46, 15.59, 29.52], [4.3, 0.42, 43.44], [5.62, 2.14, 42.52], [2.17, 0.43, 42.4], [3.46, 2.14, 41.47], [0.55, 0.43, 40.61], [4.94, 2.15, 39.54], [2.74, 0.43, 39.46], [1.42, 2.14, 38.51], [4.3, 0.43, 37.6], [5.63, 2.14, 36.61], [2.11, 0.43, 36.53], [3.44, 2.13, 35.53], [0.7, 0.42, 34.56], [4.99, 2.1, 33.61], [2.78, 0.41, 33.27], [1.42, 2.14, 32.49], [4.46, 0.4, 31.46], [5.68, 2.25, 30.48], [2.24, 0.35, 30.37], [3.47, 2.31, 29.69], [4.3, 3.85, 43.44], [5.62, 5.57, 42.52], [2.17, 3.86, 42.4], [3.46, 5.57, 41.47], [0.55, 3.86, 40.61], [4.94, 5.57, 39.54], [2.74, 3.86, 39.46], [1.42, 5.57, 38.51], [4.3, 3.86, 37.6], [5.63, 5.57, 36.61], [2.11, 3.85, 36.53], [3.44, 5.56, 35.53], [0.59, 3.79, 34.64], [4.99, 5.52, 33.64], [2.79, 3.81, 33.64], [1.44, 5.56, 32.57], [4.38, 3.89, 31.7], [5.53, 5.67, 30.59], [2.14, 3.9, 30.81], [3.25, 5.75, 29.93]], "relaxed_positions_A": [[3.55, 3.59, 6.97], [5.02, 0.73, 6.96], [5.67, 2.86, 7.64], [2.9, 0.0, 7.64], [2.22, 2.24, 8.06], [0.63, 5.1, 8.07], [3.49, 5.07, 9.79], [5.08, 2.22, 9.79], [0.0, 17.13, 10.4], [2.85, 2.85, 10.4], [2.22, 0.64, 11.01], [0.64, 3.49, 11.01], [3.48, 3.48, 12.61], [5.08, 0.63, 12.61], [0.0, 2.86, 13.24], [2.86, 0.0, 13.24], [2.23, 2.23, 13.87], [0.63, 5.08, 13.87], [3.48, 5.08, 15.47], [5.08, 2.23, 15.47], [0.0, 0.0, 16.1], [2.86, 2.86, 16.1], [2.23, 0.63, 16.72], [0.63, 3.48, 16.72], [3.48, 3.48, 18.32], [5.08, 0.63, 18.32], [0.0, 2.86, 18.95], [2.86, 0.0, 18.95], [2.23, 2.23, 19.58], [0.63, 5.08, 19.58], [3.48, 5.08, 21.18], [5.08, 2.23, 21.18], [0.0, 0.0, 21.81], [2.86, 2.86, 21.81], [2.23, 0.63, 22.44], [0.63, 3.48, 22.44], [3.49, 3.49, 24.02], [5.08, 0.65, 24.03], [5.71, 2.87, 24.67], [2.85, 0.02, 24.65], [2.21, 2.25, 25.25], [0.64, 5.08, 25.33], [3.54, 5.03, 26.87], [5.1, 2.24, 26.93], [0.02, 17.13, 27.42], [2.86, 2.8, 27.47], [2.15, 0.66, 28.08], [0.65, 3.44, 28.32], [3.55, 9.3, 6.97], [5.02, 6.44, 6.96], [5.67, 8.57, 7.64], [2.9, 5.72, 7.64], [2.22, 7.95, 8.06], [0.63, 10.81, 8.07], [3.49, 10.79, 9.79], [5.08, 7.93, 9.79], [0.0, 5.71, 10.4], [2.85, 8.56, 10.4], [2.22, 6.35, 11.01], [0.64, 9.2, 11.01], [3.48, 9.2, 12.61], [5.08, 6.34, 12.61], [0.0, 8.57, 13.24], [2.86, 5.71, 13.24], [2.23, 7.94, 13.87], [0.63, 10.8, 13.87], [3.48, 10.8, 15.47], [5.08, 7.94, 15.47], [0.0, 5.71, 16.1], [2.86, 8.57, 16.1], [2.23, 6.34, 16.72], [0.63, 9.2, 16.72], [3.48, 9.2, 18.32], [5.08, 6.34, 18.32], [0.0, 8.57, 18.95], [2.86, 5.71, 18.95], [2.23, 7.94, 19.58], [0.63, 10.8, 19.58], [3.48, 10.8, 21.18], [5.08, 7.94, 21.18], [0.0, 5.71, 21.81], [2.86, 8.57, 21.81], [2.23, 6.34, 22.44], [0.63, 9.2, 22.44], [3.49, 9.19, 24.04], [5.09, 6.34, 24.06], [0.01, 8.56, 24.7], [2.87, 5.71, 24.65], [2.23, 7.93, 25.28], [0.64, 10.78, 25.33], [3.54, 10.8, 26.91], [5.12, 7.92, 27.0], [0.04, 5.65, 27.6], [2.88, 8.56, 27.51], [2.28, 6.33, 28.04], [0.64, 9.25, 28.28], [3.55, 15.01, 6.97], [5.02, 12.15, 6.96], [5.67, 14.29, 7.64], [2.9, 11.43, 7.64], [2.22, 13.67, 8.06], [0.63, 16.52, 8.07], [3.49, 16.5, 9.79], [5.08, 13.64, 9.79], [0.0, 11.42, 10.4], [2.85, 14.28, 10.4], [2.22, 12.06, 11.01], [0.64, 14.92, 11.01], [3.48, 14.91, 12.61], [5.08, 12.05, 12.61], [0.0, 14.28, 13.24], [2.86, 11.43, 13.24], [2.23, 13.65, 13.87], [0.63, 16.51, 13.87], [3.48, 16.51, 15.47], [5.08, 13.65, 15.47], [0.0, 11.43, 16.1], [2.86, 14.28, 16.1], [2.23, 12.05, 16.72], [0.63, 14.91, 16.72], [3.48, 14.91, 18.32], [5.08, 12.05, 18.32], [0.0, 14.28, 18.95], [2.86, 11.43, 18.95], [2.23, 13.65, 19.58], [0.63, 16.51, 19.58], [3.48, 16.51, 21.18], [5.08, 13.65, 21.18], [0.0, 11.43, 21.81], [2.86, 14.28, 21.81], [2.23, 12.05, 22.44], [0.63, 14.91, 22.44], [3.49, 14.92, 24.02], [5.09, 12.05, 24.06], [5.71, 14.28, 24.66], [2.87, 11.42, 24.66], [2.23, 13.65, 25.25], [0.63, 16.5, 25.25], [3.51, 16.57, 26.87], [5.1, 13.67, 26.95], [0.04, 11.45, 27.56], [2.88, 14.38, 27.44], [2.27, 12.17, 28.01], [0.67, 15.0, 28.13], [4.37, 7.26, 43.48], [5.69, 8.98, 42.56], [2.25, 7.27, 42.44], [3.53, 8.98, 41.51], [0.62, 7.27, 40.65], [5.01, 8.99, 39.58], [2.82, 7.27, 39.5], [1.49, 8.98, 38.55], [4.37, 7.27, 37.64], [5.7, 8.98, 36.65], [2.18, 7.26, 36.57], [3.51, 8.97, 35.57], [0.62, 7.24, 34.72], [5.04, 8.98, 33.65], [2.87, 7.23, 33.82], [1.52, 8.98, 32.8], [4.44, 7.29, 31.78], [5.67, 8.99, 30.59], [2.19, 7.4, 31.1], [3.44, 8.93, 29.76], [4.37, 10.69, 43.48], [5.69, 12.4, 42.56], [2.25, 10.69, 42.44], [3.53, 12.41, 41.51], [0.62, 10.7, 40.65], [5.01, 12.41, 39.58], [2.82, 10.7, 39.5], [1.49, 12.41, 38.55], [4.37, 10.7, 37.64], [5.7, 12.4, 36.65], [2.18, 10.69, 36.57], [3.51, 12.4, 35.57], [0.61, 10.72, 34.73], [5.05, 12.48, 33.7], [2.87, 10.73, 33.79], [1.51, 12.38, 32.67], [4.42, 10.65, 31.82], [5.6, 12.3, 30.63], [2.21, 10.51, 31.02], [3.33, 12.25, 29.95], [4.37, 14.12, 43.48], [5.69, 15.83, 42.56], [2.25, 14.12, 42.44], [3.53, 15.84, 41.51], [0.62, 14.13, 40.65], [5.01, 15.84, 39.58], [2.82, 14.12, 39.5], [1.49, 15.84, 38.55], [4.37, 14.12, 37.64], [5.7, 15.83, 36.65], [2.18, 14.12, 36.57], [3.51, 15.83, 35.57], [0.62, 14.22, 34.7], [5.07, 15.9, 33.59], [2.84, 14.22, 33.77], [1.47, 15.87, 32.47], [4.46, 14.08, 31.76], [5.68, 15.63, 30.33], [2.2, 14.04, 31.04], [3.44, 15.41, 29.58], [4.37, 0.41, 43.48], [5.69, 2.12, 42.56], [2.25, 0.41, 42.44], [3.53, 2.12, 41.51], [0.62, 0.42, 40.65], [5.01, 2.13, 39.58], [2.82, 0.41, 39.5], [1.49, 2.13, 38.55], [4.37, 0.41, 37.64], [5.7, 2.12, 36.65], [2.18, 0.41, 36.57], [3.51, 2.11, 35.57], [0.75, 0.41, 34.61], [5.08, 2.11, 33.65], [2.86, 0.42, 33.31], [1.5, 2.14, 32.49], [4.52, 0.35, 31.37], [5.71, 2.25, 30.49], [2.26, 0.28, 30.38], [3.49, 2.29, 29.71], [4.37, 3.83, 43.48], [5.69, 5.55, 42.56], [2.25, 3.84, 42.44], [3.53, 5.55, 41.51], [0.62, 3.84, 40.65], [5.01, 5.56, 39.58], [2.82, 3.84, 39.5], [1.49, 5.55, 38.55], [4.37, 3.84, 37.64], [5.7, 5.55, 36.65], [2.18, 3.84, 36.57], [3.51, 5.54, 35.57], [0.64, 3.79, 34.7], [5.06, 5.51, 33.68], [2.85, 3.77, 33.73], [1.53, 5.52, 32.63], [4.41, 3.85, 31.78], [5.61, 5.59, 30.64], [2.21, 3.9, 30.84], [3.35, 5.72, 29.9]], "largest_force_eV_per_A": 0.033}, "notes_on_the_results": {"warnings": ["Alone, the slab of PtP₂ has states deep in its gap, as a face that isn't fully reconstructed does. Its bare levels, the dipole and the work may therefore be far from a real surface's, and so may the line-up where the crystals hardly bond."]}, "run_times": ["structure search with the learned potential PET-MAD and D3 (244 atoms): 456 s on 16 vCPUs (AMD EPYC).", "r²SCAN+rVV10 potentials and edges of a bulk crystal in our DFT code (12 atoms): 4 s on 16 vCPUs (AMD EPYC).", "HSE06 band edges of a bulk crystal in our DFT code (12 atoms): 7 s on 16 vCPUs (AMD EPYC).", "r²SCAN+rVV10 relaxation of a slab in our DFT code, 3 runs (100 to 244 atoms): 530 to 2,253 s each on 16 vCPUs (Intel Xeon).", "r²SCAN+rVV10 single point of a slab in our DFT code (244 atoms): 333 s on 60 vCPUs (Intel Xeon).", "r²SCAN+rVV10 single point of a slab in our DFT code, 2 runs (100 to 144 atoms): 83 to 277 s each on 16 vCPUs (Intel Xeon)."]}